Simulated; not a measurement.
{"solid": "Ir", "about": "An element, for the thermochemistry of conductors' atomic layer deposition. It was relaxed from a database's structure, with no shaking. No other forms were searched, so this needn't be the lowest or the usual one.", "method": "Plane-wave PAW DFT, with no Hubbard U or spin–orbit coupling. rev-vdW-DF2 made the structures, and the other functionals are single points on those. Each energy had a search for lower electronic states, and is extrapolated to no smearing. optB88-vdW is close kin to rev-vdW-DF2, so their agreement shows little, and RPBE has no dispersion, which leaves layered and molecular crystals strained or unbound. Every functional's thermal terms come from rev-vdW-DF2's harmonic phonons (by phonopy), at a fixed volume, with no electronic, magnetic or configurational entropy. Melting, sublimation and other changes of phase are ignored.", "in_rev-vdW-DF2": {"space_group": "Fm-3m (225)", "volume_in_Å³_an_atom": 14.37, "shortest_distances_in_Å": {"Ir–Ir": 2.729}, "structure": {"cell": {"a_Å": 2.729, "b_Å": 2.729, "c_Å": 2.729, "alpha": 60.0, "beta": 60.0, "gamma": 60.0}, "fractional_positions": "Ir 0.0000 0.0000 0.0000"}, "phonons": {"atoms_in_the_supercell": 64, "highest_in_cm⁻¹_with_no_LO–TO_splitting": 191, "zero_point_energy_in_eV_an_atom": 0.026, "entropy_at_298_K_in_J/K_a_mole_of_formula_units": 36.4}}, "relaxed_in_each_other_functional": {"r²SCAN+rVV10": {"volume_changes_by_percent": -1.9}, "optB88-vdW": {"volume_changes_by_percent": 1.7}, "RPBE": {"volume_changes_by_percent": 2.1}}, "run_times": ["rev-vdW-DF2 relaxation of a crystal (1 atoms): 4 s on 16 vCPUs (AMD EPYC).", "rev-vdW-DF2 single point, with a search for lower electronic states (1 atoms): 7 s on 16 vCPUs (AMD EPYC).", "r²SCAN+rVV10 single point, with a search for lower electronic states (1 atoms): 8 s on 16 vCPUs (AMD EPYC).", "optB88-vdW single point, with a search for lower electronic states (1 atoms): 6 s on 16 vCPUs (AMD EPYC).", "RPBE single point, with a search for lower electronic states (1 atoms): 6 s on 16 vCPUs (AMD EPYC).", "rev-vdW-DF2 forces for phonopy's finite displacements, in the DFT code (64 atoms): 130 s on 16 vCPUs (AMD EPYC).", "r²SCAN+rVV10 relaxation of a crystal (1 atoms): 4 s on 16 vCPUs (AMD EPYC).", "optB88-vdW relaxation of a crystal (1 atoms): 5 s on 16 vCPUs (AMD EPYC).", "RPBE relaxation of a crystal (1 atoms): 5 s on 16 vCPUs (AMD EPYC)."]}